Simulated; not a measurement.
{"material": "Im-3m Mo(110) on Pm-3m SrTiO₃(110)", "family": "metals on semiconductors and insulators", "design": {"substrate": "SrTiO3", "film": "Mo", "fit": 1}, "method": "One abrupt interface between two stoichiometric slabs in vacuum, at 0 K, with the film strained to the substrate. Indices are on the axes of each space group's standard setting. Each crystal was relaxed beforehand in r²SCAN+rVV10 in VASP. The learned potential PET-MAD ranked its faces and endings, and with D3 chose the arrangement, and but for magnetic metals and some other magnets set the film's thinning and inner displacements and each slab's far face, which DFT holds as they are. r²SCAN+rVV10 in our DFT code (PAW, 480 eV, dipole correction) relaxed up to 6 Å on each side of the interface, and the same atoms of each slab alone, for up to three pairs of endings. The values are those of the pair with the highest work of separation less the cost of its two cuts, which is the potential's less what the bare slabs gain in DFT. Band edges are those of the unstrained bulk crystals in HSE06, plus any spin–orbit shift from r²SCAN in VASP, lined up by the atoms' potentials in each slab's middle, and followed to the interface along any field there.", "check_against_measurements": {"summary": "The barriers were compared with published measurements on 249 pairs, whatever face was measured and with a pair's two barriers related by its measured gap, and were 0.45 eV off for electrons and 0.53 for holes (root mean square), with the largest misses on wide gaps. Their differences between two substrates under one metal beat predicting none, though for electrons only narrowly without the gaps of over 5 eV, but those between two metals on one substrate didn't: they were 0.44 eV off against 0.38, though 70% of those measured at 0.2 eV or more had the right sign. The works were compared with those of 62 pairs, mostly from liquid drops on ceramics or glass and then raised by 28% (the median by which the solid metals' calculated surface energies exceed their liquids' measured surface tensions), and were 0.76 J/m² too high on average, most of all on nitrides, SiC and diamond, and their differences were worse than predicting none (1.04 against 0.54 J/m²). The dipole is unchecked. Where two metals' barriers were calculated to differ by 0.65 eV or more, the measured difference was typically a third of that, so a ranking of metals is the calculation's, and may not hold in real contacts. The 25 electron barriers that were calculated at 0.6 eV or less, with 1.5 eV or more for holes, were 0.5 eV too low on average. About a fifth of the library was added after this comparison: most of its magnets, ordered alloys and semimetals, every crystal of over 24 atoms, and those with Pr, Nd or a noble gas. Eleven electron barriers with those metals, seven of them Cr's, were then 0.77 eV off, or 0.43 without Cr on BN, which was 2.2 eV too low. Three more were stopped unfinished.", "properties": {"electron barrier": {"bar": "missed, with an error in a change of substrate of 0.63 eV, against a bar of 0.40 and 1.31 for predicting no change", "least_change_taken_as_resolved": "0.65 eV"}, "hole barrier": {"bar": "missed, with an error in a change of substrate of 0.80 eV, against a bar of 0.40 and 1.71 for predicting no change", "least_change_taken_as_resolved": "0.8 eV"}}, "failed": {"a barrier's change between two metals on one substrate": "an error of 0.44 eV, against a bar of 0.40 and 0.38 for predicting no change", "work of separation": "an error in a change of 1.04 J/m², against a bar of 0.45 and 0.54 for predicting no change"}}, "warnings": ["Nothing tests how far the two crystals would react in time, or whether this interface could be grown. Other faces, endings or oxygen contents can give very different values."], "caution": "Some of these results are doubtful; see the notes after them.", "substrate": {"formula": "SrTiO3", "space_group": "Pm-3m", "lattice_lengths_A": [3.902, 3.902, 3.902], "face": "(110)", "cells_in_the_ending": 1, "outer_planes_before_relaxing": "O, SrTiO at 1.4 Å, O₂ at 2.8 Å (the cut goes through a plane of O₂, and leaves it partly filled, with O)", "on_the_relaxed_bare_face": "each element's outermost atom lies at a depth of 0.0 Å for O, 1.0 Å for Ti and 1.0 Å for Sr", "hse06_gap_eV": 3.34, "r2scan_rvv10_gap_without_spin_orbit_coupling_eV": 2.27, "spin_orbit_coupling_included": true, "bare_ionisation_energy_eV": 7.16, "bare_electron_affinity_eV": 3.83}, "film": {"formula": "Mo", "space_group": "Im-3m", "lattice_lengths_A": [3.149, 3.149, 3.149], "face": "(110)", "cells_in_the_ending": 1, "outer_planes_before_relaxing": "Mo, Mo at 2.2 Å", "note": "The lattice lengths are the unstrained crystal's, and the bare levels the strained film's.", "bare_work_function_eV": 4.63}, "fit": "6 cells of Mo(110) on 2 of SrTiO₃(110), with [1-1-1] along [1-10], in 43.1 Å² and 106 atoms; the film is strained by +1.2% and +1.2% in the plane and −0.8% along its normal", "values": {"electron_barrier_eV": 0.14, "hole_barrier_eV": 3.19, "work_of_separation_J_per_m2": 1.97, "shortest_distance_across_A": 2.03, "interface_dipole_eV": 0.66}, "standard_errors": {"electron_barrier_eV": 0.2, "hole_barrier_eV": 0.2, "interface_dipole_eV": 0.2}, "definitions": {"electron_barrier_eV": "The substrate's conduction edge less the Fermi level.", "hole_barrier_eV": "The Fermi level less the substrate's valence edge.", "work_of_separation_J_per_m2": "The energy to part the interface into two relaxed slabs, with the film still strained.", "shortest_distance_across_A": "The shortest distance between an atom of the substrate and one of the film.", "interface_dipole_eV": "How far joining raises the film's levels against the substrate's, from where a common vacuum level puts them.", "standard_errors": "Rough allowances for tied endings, a field in a slab, charge in r²SCAN's bands or a semimetal's gap on the k-mesh. They aren't statistical, and leave out the method's own error."}, "search": ["the learned potential PET-MAD, with D3's dispersion, relaxed 32 placings, and has a work of separation of 2.10 J/m² for this one", "SrTiO₃ ends, before relaxing and in one cell of its face, in O, SrTiO at 1.4 Å, O₂ at 2.8 Å (the cut goes through a plane of O₂, and leaves it partly filled, with O)"], "other_endings": [], "bonding": "shortest distance across 2.03 Å (Mo–O, the film's atom first); contacts within 1.17 times their covalent radii and 0.7 Å of both atoms' shortest: Mo–O 13.9 per nm² at 2.03–2.55 Å, Mo–Ti 2.3 per nm² at 3.28 Å, Mo–Sr 2.3 per nm² at 3.45 Å", "structure": {"cell_A": [[0.0, 5.518, 0.0], [-7.804, 0.0, 0.0], [0.0, 0.0, 44.8]], "symbols": "O Sr Ti O O O Sr Ti O O O Sr Ti O O O Sr Ti O O O Sr Ti O O O Sr Ti O O O Sr Ti O O O Sr Ti O O O Sr Ti O O O Sr Ti O O O Sr Ti O O O Sr Ti O O O Sr Ti O O O Sr Ti O O Mo Mo Mo Mo Mo Mo Mo Mo Mo Mo Mo Mo Mo Mo Mo Mo Mo Mo Mo Mo Mo Mo Mo Mo Mo Mo Mo Mo Mo Mo Mo Mo Mo Mo Mo Mo", "substrate_atoms": 70, "positions_from_the_learned_potential_A": [[-1.95, 4.44, 6.78], [-3.9, 0.07, 7.87], [-1.95, 3.03, 7.81], [-3.9, 2.6, 7.69], [-1.95, 1.2, 9.1], [-1.95, 3.96, 9.36], [-3.9, 2.79, 10.64], [-1.95, 0.07, 10.59], [-3.9, 5.5, 10.6], [-1.95, 4.14, 11.98], [-1.95, 1.38, 11.98], [-3.9, 0.0, 13.36], [-1.95, 2.76, 13.36], [-3.9, 2.76, 13.36], [-1.95, 1.38, 14.74], [-1.95, 4.14, 14.74], [-3.9, 2.76, 16.12], [-1.95, 0.0, 16.12], [-3.9, 0.0, 16.12], [-1.95, 4.14, 17.5], [-1.95, 1.38, 17.5], [-3.9, 0.0, 18.88], [-1.95, 2.76, 18.88], [-3.9, 2.76, 18.88], [-1.9, 1.44, 20.34], [-1.96, 4.19, 20.25], [-3.88, 2.75, 21.56], [-1.96, 5.49, 21.64], [-3.91, 0.1, 21.59], [-2.1, 4.07, 22.97], [-1.96, 1.32, 23.21], [-3.91, 5.51, 24.15], [-1.91, 2.77, 24.51], [-3.9, 2.48, 24.85], [-2.16, 4.48, 25.6], [-5.85, 4.44, 6.78], [-7.8, 0.07, 7.87], [-5.85, 3.03, 7.81], [-7.8, 2.6, 7.69], [-5.85, 1.2, 9.1], [-5.85, 3.96, 9.36], [-7.8, 2.79, 10.64], [-5.85, 0.07, 10.59], [-7.8, 5.5, 10.6], [-5.85, 4.14, 11.98], [-5.85, 1.38, 11.98], [0.0, 0.0, 13.36], [-5.85, 2.76, 13.36], [0.0, 2.76, 13.36], [-5.85, 1.38, 14.74], [-5.85, 4.14, 14.74], [0.0, 2.76, 16.12], [-5.85, 0.0, 16.12], [0.0, 0.0, 16.12], [-5.85, 4.14, 17.5], [-5.85, 1.38, 17.5], [0.0, 0.0, 18.88], [-5.85, 2.76, 18.88], [0.0, 2.76, 18.88], [-5.9, 1.43, 20.34], [-5.85, 4.18, 20.26], [-0.02, 2.74, 21.64], [-5.85, 5.5, 21.61], [-7.8, 5.47, 21.71], [-5.68, 4.08, 23.0], [-5.86, 1.31, 23.2], [-0.02, 5.44, 24.25], [-5.84, 2.76, 24.41], [-7.8, 2.88, 24.3], [-5.75, 4.4, 25.73], [-7.71, 4.84, 38.02], [-6.41, 0.24, 35.93], [-7.71, 4.84, 33.72], [-6.4, 0.23, 31.52], [-7.69, 4.83, 29.33], [-6.38, 0.33, 27.19], [-2.51, 0.24, 38.02], [-1.21, 1.16, 35.93], [-2.51, 0.24, 33.72], [-1.21, 1.16, 31.53], [-2.52, 0.25, 29.29], [-1.14, 1.24, 27.23], [-5.11, 1.16, 38.02], [-3.81, 2.08, 35.93], [-5.11, 1.16, 33.72], [-3.81, 2.08, 31.52], [-5.13, 1.18, 29.28], [-3.76, 1.97, 26.95], [-7.71, 2.08, 38.02], [-6.41, 3.0, 35.93], [-7.71, 2.08, 33.72], [-6.4, 3.0, 31.53], [-7.72, 2.06, 29.38], [-6.39, 3.03, 27.17], [-2.51, 3.0, 38.02], [-1.21, 3.92, 35.93], [-2.51, 3.0, 33.72], [-1.21, 3.93, 31.53], [-2.53, 2.99, 29.29], [-1.17, 3.81, 27.24], [-5.11, 3.92, 38.02], [-3.81, 4.84, 35.93], [-5.11, 3.92, 33.72], [-3.81, 4.84, 31.52], [-5.09, 3.89, 29.27], [-3.7, 4.99, 27.15]], "relaxed_positions_A": [[-1.95, 4.44, 6.78], [-3.9, 0.07, 7.87], [-1.95, 3.03, 7.81], [-3.9, 2.6, 7.69], [-1.95, 1.2, 9.1], [-1.95, 3.96, 9.36], [-3.9, 2.79, 10.64], [-1.95, 0.07, 10.59], [-3.9, 5.5, 10.6], [-1.95, 4.14, 11.98], [-1.95, 1.38, 11.98], [-3.9, 0.0, 13.36], [-1.95, 2.76, 13.36], [-3.9, 2.76, 13.36], [-1.95, 1.38, 14.74], [-1.95, 4.14, 14.74], [-3.9, 2.76, 16.12], [-1.95, 0.0, 16.12], [-3.9, 0.0, 16.12], [-1.95, 4.14, 17.5], [-1.95, 1.38, 17.5], [-3.9, 0.0, 18.88], [-1.95, 2.76, 18.88], [-3.9, 2.76, 18.88], [-1.9, 1.43, 20.34], [-1.96, 4.19, 20.24], [-3.88, 2.75, 21.56], [-1.96, 5.5, 21.63], [-3.91, 0.1, 21.59], [-2.13, 4.05, 22.97], [-1.96, 1.31, 23.2], [-3.91, 5.51, 24.16], [-1.91, 2.79, 24.46], [-3.91, 2.5, 24.84], [-2.15, 4.47, 25.59], [-5.85, 4.44, 6.78], [-7.8, 0.07, 7.87], [-5.85, 3.03, 7.81], [-7.8, 2.6, 7.69], [-5.85, 1.2, 9.1], [-5.85, 3.96, 9.36], [-7.8, 2.79, 10.64], [-5.85, 0.07, 10.59], [-7.8, 5.5, 10.6], [-5.85, 4.14, 11.98], [-5.85, 1.38, 11.98], [0.0, 0.0, 13.36], [-5.85, 2.76, 13.36], [0.0, 2.76, 13.36], [-5.85, 1.38, 14.74], [-5.85, 4.14, 14.74], [0.0, 2.76, 16.12], [-5.85, 0.0, 16.12], [0.0, 0.0, 16.12], [-5.85, 4.14, 17.5], [-5.85, 1.38, 17.5], [0.0, 0.0, 18.88], [-5.85, 2.76, 18.88], [0.0, 2.76, 18.88], [-5.91, 1.43, 20.34], [-5.85, 4.18, 20.26], [-0.01, 2.75, 21.64], [-5.85, 5.5, 21.61], [-7.81, 5.45, 21.72], [-5.68, 4.07, 23.01], [-5.86, 1.31, 23.21], [-0.02, 5.46, 24.26], [-5.82, 2.77, 24.41], [-7.81, 2.89, 24.31], [-5.74, 4.42, 25.74], [-7.69, 4.83, 38.05], [-6.39, 0.24, 35.97], [-7.69, 4.83, 33.76], [-6.38, 0.23, 31.55], [-7.66, 4.83, 29.37], [-6.39, 0.3, 27.21], [-2.48, 0.24, 38.05], [-1.18, 1.16, 35.97], [-2.49, 0.24, 33.76], [-1.19, 1.17, 31.56], [-2.47, 0.25, 29.34], [-1.14, 1.24, 27.25], [-5.09, 1.16, 38.05], [-3.79, 2.08, 35.97], [-5.09, 1.16, 33.76], [-3.79, 2.07, 31.55], [-5.09, 1.15, 29.33], [-3.74, 1.97, 26.98], [-7.69, 2.08, 38.05], [-6.39, 3.0, 35.97], [-7.69, 2.08, 33.76], [-6.38, 2.99, 31.56], [-7.69, 2.06, 29.4], [-6.37, 2.99, 27.2], [-2.48, 2.99, 38.05], [-1.18, 3.92, 35.97], [-2.49, 3.0, 33.76], [-1.19, 3.93, 31.56], [-2.5, 3.01, 29.32], [-1.17, 3.82, 27.25], [-5.09, 3.91, 38.05], [-3.79, 4.84, 35.97], [-5.09, 3.92, 33.76], [-3.79, 4.83, 31.54], [-5.08, 3.9, 29.31], [-3.71, 4.96, 27.19]], "largest_force_eV_per_A": 0.069}, "notes_on_the_results": {"known_limit": "Against measurements of liquid metals on crystals with a gap, this method's works of separation did worse than predicting no change. They are those of ideal, clean faces, and can be many times the measured ones, above all on diamond, SiC and nitrides. ", "warnings": ["SrTiO₃'s bare levels, and so the dipole, are those of its partly filled plane, and may be far from a real surface's. So may the line-up, where the crystals hardly bond.", "The Fermi level has reached r²SCAN's own conduction band, whose carriers hold it back, so the barriers are less sure. The edges are read just behind the relaxed atoms."]}, "run_times": ["structure search with the learned potential PET-MAD and D3 (106 atoms): 231 s on 16 vCPUs (AMD EPYC).", "r²SCAN+rVV10 potentials and edges of a bulk crystal in our DFT code (5 atoms): 4 s on 16 vCPUs (AMD EPYC).", "HSE06 band edges of a bulk crystal in our DFT code (5 atoms): 5 s on 16 vCPUs (Intel Xeon).", "r²SCAN+rVV10 relaxation of a slab in our DFT code, 3 runs (36 to 106 atoms): 36 to 213 s each on 16 vCPUs (AMD EPYC, Intel Xeon).", "r²SCAN+rVV10 single point of a slab in our DFT code, 3 runs (36 to 106 atoms): 47 to 438 s each on 16 vCPUs (AMD EPYC, Intel Xeon)."]}